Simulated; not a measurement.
{"formula": "MnRh3Al2", "space_group": "P-3m1", "property": "plasma frequency and Fermi velocity", "method": {"name": "r²SCAN", "program": "The DFT code and BoltzTraP2 26.3.1", "known_error": "In our tests on 28 metals, its plasma frequencies missed the measured ones by 13% in the median and were mostly too high, most of all in the magnets Fe and FeSn, at 1.7 and 2.6 times the measured."}, "notes": ["BoltzTraP2 interpolated the bands from 306 irreducible k-points. The sums over the Fermi surface are at 300 K, without spin–orbit coupling. The plasma frequency is Drude's, unscreened. All electrons are taken to have one mean free path λ, which isn't calculated. Correlations that make electrons heavier are left out.", "These are the figures of the magnetic order that is given, and can change much with that order.", "The remaining notes are on the crystal's structure and ground state.", "r²SCAN can give a metal moments that are too large, or that the real one lacks, and can choose the wrong order."], "structure": {"cell": {"a": 4.234, "c": 5.205}, "sites": [["Mn", "1a", 0, 0, 0], ["Rh", "1b", 0, 0, 0.5], ["Rh", "2d", "1/3", "2/3", 0.1744], ["Al", "2d", "1/3", "2/3", 0.6727]], "relaxed_in": "r²SCAN", "starting_structure": "a guess, made by putting other elements into another crystal's structure, and relaxing or resizing it with learned potentials"}, "values": {"plasma_frequency_eV": 4.53, "rms_fermi_velocity_1e5_m_per_s": 7.19, "resistivity_times_mean_free_path_1e-16_ohm_m2": 17.6, "lowest_plasma_frequency_eV": 4.16, "highest_plasma_frequency_eV": 4.71, "resistivity_times_mean_free_path_along_best_axis_1e-16_ohm_m2": 16.8, "resistivity_times_mean_free_path_along_worst_axis_1e-16_ohm_m2": 19.6, "spin_polarisation_of_current_percent": 6}, "ground_state": {"method": "r²SCAN", "program": "dft", "energy_above_hull_meV_per_atom": 0, "magnetic_order": "ferromagnetic"}, "notes_on_the_results": {"notes": ["The plasma frequency is 4.71 eV in the ab plane and 4.16 along c, with a root mean square of 4.53.", "The resistivity times λ is 16.8 × 10⁻¹⁶ Ω m² in the ab plane and 19.6 along c, with a harmonic mean of 17.6.", "The mean plasma frequency is 3.30 eV for the majority spin and 3.11 eV for the minority spin, which add in squares. In these sums the two spins have 0.12 and 0.09 states per eV and atom, with root-mean-square velocities of 6.93 and 7.52 × 10⁵ m/s. With one relaxation time, the current's spin polarisation is 6%, in favour of the majority spin."]}, "run_times": {"this_property": ["r²SCAN single point with band energies, 3 runs (6 atoms, 1,152 k-points, spin-polarised): from 10 s (bands at 101 k-points) to 15 s (bands at 320 k-points) on 16 vCPUs (AMD EPYC), summing to 36 s.", "BoltzTraP2, band interpolation and Boltzmann transport, 2 runs (6 atoms, 8 bands): 17 s (101 irreducible k-points) and 17 s (306 irreducible k-points) on 4 vCPUs (AMD EPYC).", "Together these used 12 vCPU-minutes."]}}